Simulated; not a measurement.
{"material": "R-3m Bi₂Te₂Se(0001) on Pnma MoO₃(100)", "family": "junctions of semiconductors and insulators", "design": {"substrate": "MoO3", "film": "Bi2Te2Se", "fit": 1}, "method": "One abrupt interface between two stoichiometric slabs in vacuum, at 0 K, with the film strained to the substrate. Indices are on the axes of each space group's standard setting. Each crystal was relaxed beforehand in r²SCAN+rVV10 in VASP. The learned potential PET-MAD ranked its faces and endings, and with D3 chose the arrangement, and but for magnetic metals and some other magnets set the film's thinning and inner displacements and each slab's far face, which DFT holds as they are. r²SCAN+rVV10 in our DFT code (PAW, 480 eV, dipole correction) relaxed up to 6 Å on each side of the interface, and the same atoms of each slab alone, for up to three pairs of endings. The values are those of the pair with the highest work of separation less the cost of its two cuts, which is the potential's less what the bare slabs gain in DFT. Band edges are those of the unstrained bulk crystals in HSE06, plus any spin–orbit shift, lined up by the atoms' potentials in each slab's middle, and followed to the interface along any field there. The spin–orbit shifts of Bi₂Te₂Se are HSE06's own, on that build. They're how far the whole zone's edges move, against the mean potential, when the coupling is turned on. The spin–orbit shifts of MoO₃ are from r²SCAN in VASP.", "check_against_measurements": {"summary": "The valence offsets were compared with published measurements on 103 pairs, whatever face was measured, and the conduction offsets on 40, many of them derived from measured gaps. They were 0.91 and 0.93 eV off (root mean square). Half of the valence offsets were within 0.38 eV, but 19 missed by over 1 eV, and the worst by 3.9 eV. Sorted afterwards, those with a face that is said to be made neutral by a partly filled plane, or with a warning of a field, did no better than predicting no change, and those with a gap of over 6 eV were about 1.2 eV off. The work and the dipole are unchecked. About a fifth of the library was added after this comparison: most of its magnets, ordered alloys and semimetals, every crystal of over 24 atoms, and those with Pr, Nd or a noble gas.", "properties": {"valence offset": {"bar": "missed, with a mean error in a change of 0.92 eV, against a bar of 0.35 and 1.76 for predicting no change", "least_change_taken_as_resolved": "0.95 eV"}, "conduction offset": {"bar": "missed, with a mean error in a change of 0.70 eV, against a bar of 0.35 and 1.42 for predicting no change", "least_change_taken_as_resolved": "0.95 eV"}}}, "known_limit": "Our DFT code often warns that a k-mesh, which is shifted off Γ, lacks the crystal's symmetry. For 107 bulk crystals with that warning, the HSE06 gaps were within 0.1 eV of VASP's. Its effect on the slabs is untested.", "warnings": ["Nothing tests how far the two crystals would react in time, or whether this interface could be grown. Other faces, endings or oxygen contents can give very different values."], "caution": "Some of these results are doubtful; see the notes after them.", "substrate": {"formula": "MoO3", "space_group": "Pnma", "lattice_lengths_A": [13.616, 3.687, 3.901], "face": "(100)", "cells_in_the_ending": 1, "outer_planes_before_relaxing": "O, MoO at 1.8 Å, O at 2.2 Å", "on_the_relaxed_bare_face": "each element's outermost atom lies at a depth of 0.0 Å for O and 1.7 Å for Mo", "hse06_gap_eV": 3.2, "r2scan_rvv10_gap_without_spin_orbit_coupling_eV": 2.25, "spin_orbit_coupling_included": true, "bare_ionisation_energy_eV": 9.53, "bare_electron_affinity_eV": 6.32}, "film": {"formula": "Bi2Te2Se", "space_group": "R-3m", "lattice_lengths_A": [4.306, 4.306, 30.945], "face": "(0001)", "cells_in_the_ending": 1, "outer_planes_before_relaxing": "Te, Bi at 1.8 Å", "on_the_relaxed_bare_face": "each element's outermost atom lies at a depth of 0.0 Å for Te, 1.7 Å for Bi and 3.4 Å for Se", "note": "The lattice lengths are the unstrained crystal's, and the bare levels the strained film's.", "hse06_gap_eV": 0.24, "r2scan_rvv10_gap_without_spin_orbit_coupling_eV": 0.54, "spin_orbit_coupling_included": true, "bare_ionisation_energy_eV": 5.51, "bare_electron_affinity_eV": 5.27}, "fit": "5 cells of Bi₂Te₂Se(0001) on 6 of MoO₃(100), with [10-10] along [001], in 86.3 Å² and 219 atoms; the film is strained by +4.6% and +2.7% in the plane and −3.9% along its normal", "values": {"valence_offset_eV": 2.98, "conduction_offset_eV": 0.02, "work_of_separation_J_per_m2": 0.23, "shortest_distance_across_A": 3.28, "interface_dipole_eV": -1.03, "alignment": "between types I and II, as the two conduction edges are nearly level"}, "standard_errors": {"valence_offset_eV": 0.2, "conduction_offset_eV": 0.2, "interface_dipole_eV": 0.2}, "definitions": {"valence_offset_eV": "The film's valence edge less the substrate's.", "conduction_offset_eV": "The film's conduction edge less the substrate's.", "work_of_separation_J_per_m2": "The energy to part the interface into two relaxed slabs, with the film still strained.", "shortest_distance_across_A": "The shortest distance between an atom of the substrate and one of the film.", "interface_dipole_eV": "How far joining raises the film's levels against the substrate's, from where a common vacuum level puts them.", "standard_errors": "Rough allowances for tied endings, a field in a slab, charge in r²SCAN's bands or a semimetal's gap on the k-mesh. They aren't statistical, and leave out the method's own error."}, "search": ["the learned potential PET-MAD, with D3's dispersion, relaxed 32 placings, and has a work of separation of 0.36 J/m² for this one", "MoO₃ ends, before relaxing and in one cell of its face, in O, MoO at 1.8 Å, O at 2.2 Å", "Bi₂Te₂Se ends, before relaxing and in one cell of its face, in Te, Bi at 1.8 Å"], "other_endings": [], "bonding": "shortest distance across 3.28 Å (Te–O, the film's atom first); contacts within 1.17 times their covalent radii and 0.7 Å of both atoms' shortest: none", "structure": {"cell_A": [[0.0, 7.803, 0.0], [-11.061, -3.901, 0.0], [0.0, 0.0, 64.0]], "symbols": "O Mo O O O O Mo O O Mo O O O O Mo O O Mo O O O O Mo O O Mo O O O O Mo O O Mo O O O O Mo O O Mo O O O O Mo O O Mo O O O O Mo O O Mo O O O O Mo O O Mo O O O O Mo O O Mo O O O O Mo O O Mo O O O O Mo O O Mo O O O O Mo O O Mo O O O O Mo O O Mo O O O O Mo O O Mo O O O O Mo O O Mo O O O O Mo O O Mo O O O O Mo O O Mo O O O O Mo O Te Bi Se Bi Te Te Bi Se Bi Te Te Bi Se Bi Te Te Bi Se Bi Te Te Bi Se Bi Te Te Bi Se Bi Te Te Bi Se Bi Te Te Bi Se Bi Te Te Bi Se Bi Te Te Bi Se Bi Te Te Bi Se Bi Te Te Bi Se Bi Te Te Bi Se Bi Te Te Bi Se Bi Te Te Bi Se Bi Te", "substrate_atoms": 144, "positions_from_the_learned_potential_A": [[-6.45, 0.11, 7.49], [-6.45, 0.28, 9.14], [-6.46, 2.02, 9.36], [-4.61, -0.02, 9.69], [-6.46, 3.9, 11.52], [-4.61, 1.88, 11.82], [-4.61, 3.61, 12.05], [-4.61, 3.77, 13.71], [-6.45, 1.82, 14.31], [-6.45, 1.65, 15.98], [-6.45, 3.82, 16.2], [-4.61, 1.95, 16.51], [-6.45, 1.95, 18.33], [-4.61, 0.08, 18.63], [-4.61, 2.25, 18.86], [-4.61, 2.08, 20.52], [-6.45, 0.13, 21.12], [-6.45, 0.28, 22.77], [-6.45, 2.01, 23.04], [-4.61, -0.0, 23.34], [-6.46, 3.87, 25.27], [-4.61, 1.87, 25.73], [-4.61, 3.62, 25.8], [-4.61, 3.93, 27.46], [-6.45, 4.01, 7.49], [-6.45, 4.18, 9.14], [-6.46, -1.89, 9.36], [-4.61, 3.89, 9.69], [-6.46, 0.0, 11.52], [-4.61, 5.78, 11.82], [-4.61, -0.29, 12.05], [-4.61, -0.13, 13.71], [-6.45, -2.08, 14.31], [-6.45, -2.25, 15.98], [-6.45, -0.08, 16.2], [-4.61, 5.85, 16.51], [-6.45, -1.95, 18.33], [-4.61, 3.98, 18.63], [-4.61, 6.15, 18.86], [-4.61, 5.99, 20.52], [-6.45, 4.04, 21.12], [-6.46, 4.17, 22.78], [-6.45, -1.9, 23.04], [-4.61, 3.87, 23.34], [-6.45, -0.0, 25.28], [-4.61, 5.76, 25.44], [-4.61, -0.33, 25.78], [-4.61, -0.32, 27.46], [-2.77, 0.11, 7.49], [-2.77, 0.28, 9.14], [-2.77, 2.02, 9.36], [-0.93, -0.02, 9.69], [-2.77, 3.9, 11.52], [-0.93, 1.88, 11.82], [-0.92, 3.61, 12.05], [-0.92, 3.77, 13.71], [-2.77, 1.82, 14.31], [-2.77, 1.65, 15.98], [-2.77, 3.82, 16.2], [-0.92, 1.95, 16.51], [-2.77, 1.95, 18.33], [-0.92, 0.08, 18.63], [-0.92, 2.25, 18.86], [-0.92, 2.08, 20.52], [-2.77, 0.13, 21.12], [-2.77, 0.28, 22.78], [-2.77, 2.0, 23.04], [-0.92, -0.01, 23.32], [-2.77, 3.86, 25.28], [-0.91, 1.86, 25.62], [-0.91, 3.61, 25.73], [-0.85, 3.88, 27.39], [-2.77, 4.01, 7.49], [-2.77, 4.18, 9.14], [-2.77, 5.92, 9.36], [-0.93, 3.89, 9.69], [-2.77, 0.0, 11.52], [-0.93, 5.78, 11.82], [-0.92, -0.29, 12.05], [-0.92, -0.13, 13.71], [-2.77, 5.72, 14.31], [-2.77, 5.55, 15.98], [-2.77, -0.08, 16.2], [-0.92, 5.85, 16.51], [-2.77, 5.85, 18.33], [-0.92, 3.98, 18.63], [-0.92, 6.15, 18.86], [-0.92, 5.99, 20.52], [-2.77, 4.04, 21.12], [-2.77, 4.18, 22.77], [-2.77, 5.91, 23.04], [-0.93, 3.87, 23.37], [-2.77, 0.0, 25.28], [-0.94, 5.77, 25.48], [-0.93, -0.32, 25.78], [-0.92, -0.24, 27.46], [-10.14, 4.01, 7.49], [-10.14, 4.18, 9.14], [-10.14, -1.89, 9.36], [-8.3, 3.89, 9.69], [-10.14, 0.0, 11.52], [-8.3, -2.02, 11.82], [-8.3, -0.29, 12.05], [-8.3, -0.13, 13.71], [-10.14, -2.08, 14.31], [-10.14, -2.25, 15.98], [-10.14, -0.08, 16.2], [-8.3, -1.95, 16.51], [-10.14, -1.95, 18.33], [-8.3, 3.98, 18.63], [-8.3, -1.65, 18.86], [-8.3, -1.82, 20.52], [-10.14, 4.04, 21.12], [-10.14, 4.18, 22.77], [-10.13, -1.89, 23.03], [-8.3, 3.87, 23.33], [-10.14, -0.01, 25.17], [-8.29, -2.04, 25.48], [-8.31, -0.32, 25.72], [-8.37, -0.21, 27.4], [-10.14, 0.11, 7.49], [-10.14, 0.28, 9.14], [-10.14, 2.02, 9.36], [-8.3, -0.02, 9.69], [-10.14, 3.9, 11.52], [-8.3, 1.88, 11.82], [-8.3, 3.61, 12.05], [-8.3, 3.77, 13.71], [-10.14, 1.82, 14.31], [-10.14, 1.65, 15.98], [-10.14, 3.82, 16.2], [-8.3, 1.95, 16.51], [-10.14, 1.95, 18.33], [-8.3, 0.08, 18.63], [-8.3, 2.25, 18.86], [-8.3, 2.08, 20.52], [-10.14, 0.13, 21.12], [-10.14, 0.27, 22.78], [-10.15, 2.0, 23.04], [-8.29, -0.01, 23.36], [-10.14, 3.88, 25.26], [-8.31, 1.87, 25.63], [-8.3, 3.6, 25.79], [-8.31, 3.84, 27.46], [-0.24, 4.49, 56.51], [-2.45, 3.17, 54.84], [-0.24, 1.85, 53.06], [-4.67, 4.44, 51.3], [-2.46, 3.12, 49.62], [-0.25, 1.86, 46.62], [-4.67, 4.45, 44.94], [-2.46, 3.14, 43.16], [-0.25, 1.84, 41.39], [-2.46, 0.52, 39.71], [-2.46, 3.16, 36.71], [-0.25, 1.85, 35.03], [-0.24, 4.42, 33.3], [-2.45, 3.15, 31.46], [-0.21, 1.81, 29.83], [-4.66, 4.49, 56.51], [-6.88, 3.17, 54.84], [-4.67, 1.85, 53.06], [-9.1, 4.44, 51.3], [-6.88, 3.12, 49.62], [-4.67, 1.86, 46.62], [-9.1, 4.45, 44.94], [-6.88, 3.14, 43.16], [-4.67, 1.84, 41.39], [-6.88, 0.52, 39.71], [-6.88, 3.16, 36.71], [-4.67, 1.85, 35.03], [-4.67, 4.41, 33.29], [-6.89, 3.15, 31.46], [-4.67, 1.8, 29.85], [-2.45, 0.59, 56.51], [-4.67, -0.73, 54.84], [-2.45, 5.76, 53.06], [-6.88, 0.54, 51.3], [-4.67, -0.78, 49.62], [-2.46, 5.76, 46.62], [-6.88, 0.55, 44.94], [-4.67, -0.76, 43.16], [-2.46, 5.74, 41.39], [-4.67, 4.42, 39.71], [-4.67, -0.74, 36.71], [-2.46, 5.75, 35.03], [-2.45, 0.54, 33.31], [-4.67, -0.77, 31.47], [-2.47, 5.72, 29.82], [-9.09, 4.49, 56.51], [-0.24, 7.07, 54.84], [-9.09, 1.85, 53.06], [-2.46, 0.54, 51.3], [-0.25, 7.02, 49.62], [-9.1, 1.86, 46.62], [-2.46, 0.55, 44.94], [-0.25, 7.04, 43.16], [-9.1, 1.84, 41.39], [-0.25, 4.42, 39.71], [-0.25, 7.06, 36.71], [-9.1, 1.85, 35.03], [-9.09, 4.42, 33.3], [-0.25, 7.05, 31.46], [-9.12, 1.81, 29.82], [-6.88, 0.59, 56.51], [-9.09, -0.73, 54.84], [-6.88, -2.05, 53.06], [-0.25, 4.44, 51.3], [-9.1, -0.78, 49.62], [-6.88, -2.04, 46.62], [-0.25, 4.45, 44.94], [-9.09, -0.76, 43.16], [-6.88, -2.06, 41.39], [-9.1, 4.42, 39.71], [-9.1, -0.74, 36.71], [-6.88, -2.05, 35.03], [-6.88, 0.54, 33.31], [-9.09, -0.76, 31.46], [-6.86, -2.08, 29.81]], "relaxed_positions_A": [[-6.45, 0.11, 7.49], [-6.45, 0.28, 9.14], [-6.46, 2.02, 9.36], [-4.61, -0.02, 9.69], [-6.46, 3.9, 11.52], [-4.61, 1.88, 11.82], [-4.61, 3.61, 12.05], [-4.61, 3.77, 13.71], [-6.45, 1.82, 14.31], [-6.45, 1.65, 15.98], [-6.45, 3.82, 16.2], [-4.61, 1.95, 16.51], [-6.45, 1.95, 18.33], [-4.61, 0.08, 18.63], [-4.61, 2.25, 18.86], [-4.61, 2.08, 20.52], [-6.45, 0.13, 21.12], [-6.45, 0.3, 22.78], [-6.45, 2.03, 23.0], [-4.61, 0.02, 23.32], [-6.45, 3.88, 25.12], [-4.61, 1.87, 25.58], [-4.61, 3.62, 25.67], [-4.62, 3.92, 27.32], [-6.45, 4.01, 7.49], [-6.45, 4.18, 9.14], [-6.46, -1.89, 9.36], [-4.61, 3.89, 9.69], [-6.46, 0.0, 11.52], [-4.61, 5.78, 11.82], [-4.61, -0.29, 12.05], [-4.61, -0.13, 13.71], [-6.45, -2.08, 14.31], [-6.45, -2.25, 15.98], [-6.45, -0.08, 16.2], [-4.61, 5.85, 16.51], [-6.45, -1.95, 18.33], [-4.61, 3.98, 18.63], [-4.61, 6.15, 18.86], [-4.61, 5.99, 20.52], [-6.45, 4.04, 21.12], [-6.45, 4.2, 22.78], [-6.45, -1.87, 23.0], [-4.61, 3.89, 23.32], [-6.45, 0.0, 25.15], [-4.61, 5.77, 25.35], [-4.61, -0.31, 25.67], [-4.61, -0.29, 27.35], [-2.77, 0.11, 7.49], [-2.77, 0.28, 9.14], [-2.77, 2.02, 9.36], [-0.93, -0.02, 9.69], [-2.77, 3.9, 11.52], [-0.93, 1.88, 11.82], [-0.92, 3.61, 12.05], [-0.92, 3.77, 13.71], [-2.77, 1.82, 14.31], [-2.77, 1.65, 15.98], [-2.77, 3.82, 16.2], [-0.92, 1.95, 16.51], [-2.77, 1.95, 18.33], [-0.92, 0.08, 18.63], [-0.92, 2.25, 18.86], [-0.92, 2.08, 20.52], [-2.77, 0.13, 21.12], [-2.77, 0.3, 22.78], [-2.77, 2.03, 23.0], [-0.92, 0.02, 23.31], [-2.77, 3.88, 25.13], [-0.92, 1.87, 25.53], [-0.92, 3.62, 25.66], [-0.9, 3.87, 27.32], [-2.77, 4.01, 7.49], [-2.77, 4.18, 9.14], [-2.77, 5.92, 9.36], [-0.93, 3.89, 9.69], [-2.77, 0.0, 11.52], [-0.93, 5.78, 11.82], [-0.92, -0.29, 12.05], [-0.92, -0.13, 13.71], [-2.77, 5.72, 14.31], [-2.77, 5.55, 15.98], [-2.77, -0.08, 16.2], [-0.92, 5.85, 16.51], [-2.77, 5.85, 18.33], [-0.92, 3.98, 18.63], [-0.92, 6.15, 18.86], [-0.92, 5.99, 20.52], [-2.77, 4.04, 21.12], [-2.77, 4.2, 22.78], [-2.77, 5.93, 23.0], [-0.92, 3.89, 23.31], [-2.77, 0.0, 25.15], [-0.93, 5.77, 25.39], [-0.92, -0.31, 25.66], [-0.91, -0.23, 27.34], [-10.14, 4.01, 7.49], [-10.14, 4.18, 9.14], [-10.14, -1.89, 9.36], [-8.3, 3.89, 9.69], [-10.14, 0.0, 11.52], [-8.3, -2.02, 11.82], [-8.3, -0.29, 12.05], [-8.3, -0.13, 13.71], [-10.14, -2.08, 14.31], [-10.14, -2.25, 15.98], [-10.14, -0.08, 16.2], [-8.3, -1.95, 16.51], [-10.14, -1.95, 18.33], [-8.3, 3.98, 18.63], [-8.3, -1.65, 18.86], [-8.3, -1.82, 20.52], [-10.14, 4.04, 21.12], [-10.14, 4.2, 22.78], [-10.13, -1.87, 23.0], [-8.3, 3.9, 23.31], [-10.14, -0.02, 25.12], [-8.29, -2.04, 25.4], [-8.29, -0.3, 25.66], [-8.31, -0.2, 27.33], [-10.14, 0.11, 7.49], [-10.14, 0.28, 9.14], [-10.14, 2.02, 9.36], [-8.3, -0.02, 9.69], [-10.14, 3.9, 11.52], [-8.3, 1.88, 11.82], [-8.3, 3.61, 12.05], [-8.3, 3.77, 13.71], [-10.14, 1.82, 14.31], [-10.14, 1.65, 15.98], [-10.14, 3.82, 16.2], [-8.3, 1.95, 16.51], [-10.14, 1.95, 18.33], [-8.3, 0.08, 18.63], [-8.3, 2.25, 18.86], [-8.3, 2.08, 20.52], [-10.14, 0.13, 21.12], [-10.14, 0.3, 22.78], [-10.14, 2.03, 23.0], [-8.29, 0.02, 23.31], [-10.14, 3.89, 25.13], [-8.3, 1.87, 25.51], [-8.3, 3.61, 25.66], [-8.3, 3.85, 27.32], [-0.24, 4.5, 56.54], [-2.45, 3.18, 54.87], [-0.24, 1.87, 53.09], [-4.67, 4.45, 51.33], [-2.46, 3.14, 49.65], [-0.25, 1.88, 46.64], [-4.67, 4.46, 44.97], [-2.46, 3.16, 43.19], [-0.25, 1.85, 41.42], [-2.46, 0.54, 39.74], [-2.46, 3.18, 36.73], [-0.25, 1.86, 35.05], [-0.25, 4.45, 33.29], [-2.45, 3.17, 31.5], [-0.22, 1.84, 29.84], [-4.66, 4.5, 56.54], [-6.88, 3.18, 54.87], [-4.67, 1.87, 53.09], [-9.1, 4.45, 51.33], [-6.88, 3.14, 49.65], [-4.67, 1.88, 46.64], [-9.09, 4.46, 44.97], [-6.88, 3.16, 43.19], [-4.67, 1.85, 41.42], [-6.88, 0.54, 39.74], [-6.88, 3.18, 36.73], [-4.67, 1.86, 35.05], [-4.67, 4.44, 33.28], [-6.88, 3.17, 31.5], [-4.67, 1.84, 29.85], [-2.45, 0.6, 56.54], [-4.67, -0.72, 54.87], [-2.45, 5.77, 53.09], [-6.88, 0.55, 51.33], [-4.67, -0.76, 49.65], [-2.46, 5.78, 46.64], [-6.88, 0.56, 44.97], [-4.67, -0.74, 43.19], [-2.46, 5.75, 41.42], [-4.67, 4.44, 39.74], [-4.67, -0.72, 36.73], [-2.46, 5.76, 35.05], [-2.46, 0.57, 33.29], [-4.67, -0.74, 31.49], [-2.48, 5.75, 29.82], [-9.09, 4.5, 56.54], [-0.24, 7.09, 54.87], [-9.09, 1.87, 53.09], [-2.46, 0.55, 51.33], [-0.25, 7.04, 49.65], [-9.09, 1.88, 46.64], [-2.46, 0.56, 44.97], [-0.25, 7.06, 43.19], [-9.1, 1.85, 41.42], [-0.25, 4.44, 39.74], [-0.25, 7.08, 36.73], [-9.09, 1.86, 35.05], [-9.09, 4.45, 33.29], [-0.25, 7.06, 31.49], [-9.12, 1.84, 29.83], [-6.88, 0.6, 56.54], [-9.09, -0.72, 54.87], [-6.88, -2.03, 53.09], [-0.25, 4.45, 51.33], [-9.09, -0.76, 49.65], [-6.88, -2.02, 46.64], [-0.25, 4.46, 44.97], [-9.09, -0.74, 43.19], [-6.88, -2.05, 41.42], [-9.09, 4.44, 39.74], [-9.09, -0.72, 36.73], [-6.88, -2.04, 35.05], [-6.88, 0.57, 33.29], [-9.09, -0.74, 31.49], [-6.86, -2.05, 29.82]], "largest_force_eV_per_A": 0.069}, "notes_on_the_results": {"warnings": ["Spin–orbit coupling may close or invert Bi₂Te₂Se's gap, so its edges may be out by a few tenths of an eV.", "In r²SCAN's narrower gaps the two crystals' bands overlap, so charge that passes between them may make the offsets too small.", "The comparison with measurements had no search of the whole zone, and took every spin–orbit shift from r²SCAN, so it doesn't test how the edges of Bi₂Te₂Se are found here."]}, "run_times": ["structure search with the learned potential PET-MAD and D3 (219 atoms): 461 s on 16 vCPUs (Intel Xeon).", "r²SCAN+rVV10 potentials and edges of a bulk crystal in our DFT code, 2 runs (5 to 16 atoms): 6 to 8 s each on 16 vCPUs (AMD EPYC).", "HSE06 band edges of a bulk crystal in our DFT code, 2 runs (5 to 16 atoms): 10 to 13 s each on 16 vCPUs (AMD EPYC, Intel Xeon).", "r²SCAN+rVV10 relaxation of a slab in our DFT code, 3 runs (75 to 219 atoms): 77 to 1,203 s each on 16 vCPUs (AMD EPYC).", "r²SCAN+rVV10 single point of a slab in our DFT code, 3 runs (75 to 219 atoms): 73 to 376 s each on 16 vCPUs (AMD EPYC).", "HSE06 band edges of MoO₃, at listed points and over the zone, in our DFT code (16 atoms): 18 s on 16 vCPUs (Intel Xeon).", "HSE06 band edges of Bi₂Te₂Se, at listed points and over the zone, in our DFT code (5 atoms): 17 s on 16 vCPUs (Intel Xeon).", "HSE06 band edges of Bi₂Te₂Se over the zone, without and with spin–orbit coupling, each started from r²SCAN, in our DFT code (5 atoms): 172 s on 16 vCPUs (Intel Xeon)."]}